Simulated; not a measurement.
{"formula": "FrKSe5", "space_group": "Cm", "property": "Bader charges", "method": {"name": "r²SCAN+rVV10, with Bader's analysis of the density", "program": "our DFT code", "known_error": "In our tests on over 100 crystals, our DFT code's and VASP's mean charges of an element differed by 0.01 e in the median, and by about 0.3 e at most, in perchlorates, where our DFT code's match a calculation with all the electrons."}, "notes": ["Sites are numbered by element in the order of the structure's list, and are given only where an element's atoms differ by 0.05 e or more.", "A Bader charge is not an oxidation state: in a salt it's usually smaller, and in an alloy it also counts how the atoms share the space.", "Our own script averages the atoms' charges, and gives any maximum of the density on a bond between two like atoms of a non-metal or metalloid to those atoms.", "The values leave out spin–orbit coupling.", "The remaining notes are on the crystal's structure and ground state.", "Nearly all the compounds of Fr from which the hull is built are copies of like elements' compounds, so a missing competing phase is likelier than usual.", "The gap in r²SCAN+rVV10 is typically 20 to 30% too narrow, by our tests."], "caution": "The crystal's structure or ground state is in some doubt; see the notes after the results.", "structure": {"cell": {"a": 11.973, "b": 8.981, "c": 4.842, "beta": 120.01}, "sites": [["Fr", "2a", 0, 0, 0], ["K", "2a", 0.3679, 0, 0.7637], ["Se", "2a", 0.6621, 0, 0.4497], ["Se", "4b", 0.11, 0.2925, 0.6724], ["Se", "4b", 0.2969, 0.25, 0.1735]], "relaxed_in": "r²SCAN+rVV10", "starting_structure": "a guess, made by putting other elements into another crystal's structure, with its cell estimated from like compounds, by learned potentials and a fit to DFT's volumes"}, "values": {"mean_charges_e": {"Fr": 0.8, "K": 0.82, "Se": -0.32}, "charges_of_unlike_sites_e": {"Se1": -0.02, "Se2": -0.2, "Se3": -0.6}, "mean_basin_volumes_Å3": {"Fr": 41.2, "K": 22.3, "Se": 32.4}}, "ground_state": {"method": "r²SCAN+rVV10", "program": "our DFT code", "energy_above_hull_meV_per_atom": 30, "magnetic_order": "none"}, "notes_on_the_results": {"notes": ["The remaining notes are on the crystal's structure and ground state.", "The crystal's relaxation moved far from the starting structure."]}, "run_times": {"this_property": ["Our DFT code, r²SCAN+rVV10 single point with Bader charges (7 atoms, 180 k-points): 58 s on 4 vCPUs (Intel Xeon)."]}}